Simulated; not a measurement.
{"material": "P2₁/c LaTaO₄(001) on Pnma NaMgF₃(001)", "family": "junctions of semiconductors and insulators", "design": {"substrate": "NaMgF3", "film": "LaTaO4", "fit": 1}, "method": "One abrupt interface between two stoichiometric slabs in vacuum, at 0 K, with the film strained to the substrate. Each crystal was relaxed beforehand in r²SCAN+rVV10 in VASP. The learned potential PET-MAD ranked its faces and endings, and with D3 chose the arrangement, and but for a ferromagnet set the film's thinning and inner displacements and each slab's far face, which DFT holds as they are. r²SCAN+rVV10 in our DFT code (PAW, 480 eV, dipole correction) relaxed up to 6 Å on each side of the interface, and the same atoms of each slab alone, for up to three pairs of endings. The values are those of the pair with the highest work of separation less what its two cuts cost in the potential. Band edges are those of the unstrained bulk crystals in HSE06, plus any spin–orbit shift from r²SCAN in VASP, lined up by the atoms' potentials in each slab's middle, and followed to the interface along any field there.", "check_against_measurements": {"summary": "The valence offsets were compared with published measurements on 103 pairs, whatever face was measured, and the conduction offsets on 40, many of them derived from measured gaps. They were 0.91 and 0.93 eV off (root mean square). Half of the valence offsets were within 0.38 eV, but 19 missed by over 1 eV, and the worst by 3.9 eV. Sorted afterwards, those with a face that is said to be made neutral by a partly filled plane, or with a warning of a field, did no better than predicting no change, and those with a gap of over 6 eV were about 1.2 eV off. The work and the dipole are unchecked. About a fifth of the library was added after this comparison: most of its magnets, ordered alloys and semimetals, every crystal of over 24 atoms, and those with Pr, Nd or a noble gas.", "properties": {"valence offset": {"bar": "missed, with a mean error in a change of 0.92 eV, against a bar of 0.35 and 1.76 for predicting no change", "least_change_taken_as_resolved": "0.95 eV"}, "conduction offset": {"bar": "missed, with a mean error in a change of 0.70 eV, against a bar of 0.35 and 1.42 for predicting no change", "least_change_taken_as_resolved": "0.95 eV"}}}, "warnings": ["Nothing tests whether the two crystals would react, or whether this interface could be grown. Other faces, endings or oxygen contents can give very different values."], "caution": "Some of these results are doubtful; see the notes after them.", "substrate": {"formula": "NaMgF3", "space_group": "Pnma", "lattice_lengths_A": [5.442, 7.553, 5.269], "face": "(001)", "cells_in_the_ending": 1, "outer_planes_before_relaxing": "F₂, F at 0.5 Å, Na₂Mg₂ at 1.0 Å, F at 1.6 Å", "hse06_gap_eV": 9.61, "spin_orbit_coupling_included": false, "bare_ionisation_energy_eV": 10.29, "bare_electron_affinity_eV": 0.68}, "film": {"formula": "LaTaO4", "space_group": "P2_1/c", "lattice_lengths_A": [7.617, 5.561, 7.799], "face": "(001)", "cells_in_the_ending": 1, "outer_planes_before_relaxing": "O, La at 0.3 Å, O₂ at 0.8 Å, TaO at 1.2 Å", "hse06_gap_eV": 5.0, "spin_orbit_coupling_included": true, "bare_ionisation_energy_eV": 6.87, "bare_electron_affinity_eV": 1.87}, "fit": "1 cell of LaTaO₄(001) on 1 of NaMgF₃(001), with [010] along [100], in 41.1 Å² and 130 atoms; the film is strained by −0.9% and −2.1% in the plane and +2.0% along its normal", "values": {"valence_offset_eV": 3.22, "conduction_offset_eV": -1.39, "work_of_separation_J_per_m2": 1.0, "shortest_distance_across_A": 2.21, "interface_dipole_eV": -0.2, "alignment": "straddling (type I), with the lower conduction edge in LaTaO₄ and the higher valence edge in LaTaO₄"}, "standard_errors": {}, "definitions": {"valence_offset_eV": "The film's valence edge less the substrate's.", "conduction_offset_eV": "The film's conduction edge less the substrate's.", "work_of_separation_J_per_m2": "The energy to part the interface into two relaxed slabs, with the film still strained.", "shortest_distance_across_A": "The shortest distance between an atom of the substrate and one of the film.", "interface_dipole_eV": "How far joining raises the film's levels against the substrate's, from where a common vacuum level puts them."}, "search": ["the learned potential PET-MAD, with D3's dispersion, relaxed 32 placings, and has a work of separation of 1.07 J/m² for this one", "NaMgF₃ ends, before relaxing and in one cell of its face, in F₂, F at 0.5 Å, Na₂Mg₂ at 1.0 Å, F at 1.6 Å", "LaTaO₄ ends, before relaxing and in one cell of its face, in O, La at 0.3 Å, O₂ at 0.8 Å, TaO at 1.2 Å"], "other_endings": [], "bonding": "shortest distance across 2.21 Å (Ta–F, the film's atom first); contacts within 1.17 times their covalent radii and 0.7 Å of both atoms' shortest: Ta–F 2.4 per nm² at 2.21 Å, O–Na 7.3 per nm² at 2.26–2.31 Å, La–F 4.9 per nm² at 2.53–2.64 Å", "structure": {"cell_A": [[5.442, 0.0, 0.0], [0.0, 7.553, 0.0], [0.0, 0.0, 51.2]], "symbols": "F F F Na Mg Mg Na F F F F F F Na Mg Mg Na F F F F F F Na Mg Mg Na F F F F F F Na Mg Mg Na F F F F F F Na Mg Mg Na F F F F F F Na Mg Mg Na F F F F F F Na Mg Mg Na F F F O La O O Ta O O Ta O O La O O La O O Ta O O Ta O O La O O La O O Ta O O Ta O O La O O La O O Ta O O Ta O O La O O La O O Ta O O Ta O O La O", "substrate_atoms": 70, "positions_from_the_learned_potential_A": [[1.72, 3.71, 6.77], [1.72, 0.08, 6.77], [5.17, 5.67, 7.09], [2.77, 1.89, 7.54], [0.09, 7.49, 7.72], [0.09, 3.84, 7.72], [2.76, 5.67, 7.27], [5.14, 1.89, 7.69], [3.81, 4.05, 8.68], [3.81, 7.28, 8.68], [0.99, 4.09, 9.39], [0.99, 7.24, 9.39], [2.5, 1.89, 9.79], [5.12, 5.67, 10.31], [2.7, 0.0, 10.31], [2.7, 3.78, 10.31], [0.24, 1.89, 10.38], [2.88, 5.67, 10.8], [4.32, 3.4, 11.38], [4.32, 0.38, 11.39], [1.62, 3.4, 11.93], [1.62, 0.38, 11.93], [0.17, 5.66, 12.47], [3.02, 1.89, 12.9], [0.0, 0.0, 12.98], [0.0, 3.78, 12.98], [2.43, 5.66, 13.05], [5.27, 1.89, 13.49], [3.82, 4.16, 14.03], [3.82, 7.17, 14.03], [1.1, 4.16, 14.56], [1.1, 7.17, 14.56], [2.55, 1.89, 15.1], [5.15, 5.66, 15.54], [2.72, 0.0, 15.61], [2.72, 3.78, 15.61], [0.3, 1.89, 15.69], [2.89, 5.66, 16.12], [4.34, 3.4, 16.66], [4.34, 0.38, 16.66], [1.62, 3.4, 17.2], [1.62, 0.38, 17.2], [0.17, 5.66, 17.74], [3.02, 1.89, 18.17], [0.0, 0.0, 18.25], [0.0, 3.78, 18.25], [2.43, 5.66, 18.32], [5.27, 1.89, 18.76], [3.85, 4.15, 19.38], [3.79, 7.17, 19.26], [1.09, 4.13, 19.92], [1.1, 7.17, 19.85], [2.55, 1.93, 20.43], [5.12, 5.67, 20.74], [2.72, 0.01, 20.87], [2.73, 3.82, 21.0], [0.3, 2.04, 20.88], [2.94, 5.7, 21.42], [4.35, 3.44, 22.09], [4.46, 0.41, 21.68], [1.7, 3.41, 22.69], [1.68, 0.43, 22.5], [0.43, 5.67, 23.31], [2.82, 1.82, 23.81], [5.43, 7.54, 23.2], [0.03, 3.78, 23.58], [2.51, 5.71, 24.88], [0.0, 1.82, 24.1], [4.35, 4.2, 25.1], [3.9, 7.34, 24.3], [0.0, 0.65, 44.43], [2.07, 1.83, 44.15], [3.5, 4.12, 43.92], [0.99, 3.83, 43.73], [2.21, 5.26, 43.23], [3.03, 6.97, 43.56], [0.41, 6.05, 42.6], [4.88, 0.17, 42.72], [3.58, 1.69, 42.4], [0.82, 1.44, 42.16], [4.88, 3.62, 41.94], [2.78, 4.98, 41.46], [4.54, 7.41, 40.62], [2.36, 0.97, 40.34], [0.88, 3.44, 40.02], [3.5, 3.01, 39.8], [2.32, 4.58, 39.53], [1.36, 6.25, 39.43], [4.03, 5.33, 38.83], [5.06, 6.97, 38.64], [0.81, 1.01, 38.48], [3.63, 0.64, 38.28], [5.04, 2.98, 37.97], [1.78, 4.21, 37.62], [5.4, 6.62, 36.78], [2.15, 0.3, 36.43], [3.56, 2.64, 36.12], [0.93, 2.26, 35.92], [2.12, 3.86, 35.76], [3.15, 5.5, 35.58], [0.42, 4.56, 34.93], [4.84, 6.21, 34.74], [3.65, 0.25, 34.58], [0.83, 7.42, 34.38], [4.86, 2.21, 34.07], [2.68, 3.44, 33.72], [4.5, 5.86, 32.88], [2.31, 7.09, 32.53], [0.91, 1.87, 32.22], [3.53, 1.5, 32.02], [2.33, 3.09, 31.86], [1.31, 4.73, 31.67], [4.08, 3.81, 31.07], [5.05, 5.47, 30.91], [0.78, 7.04, 30.71], [3.61, 6.62, 30.5], [5.08, 1.53, 30.17], [1.8, 2.7, 29.89], [5.43, 5.14, 28.97], [2.17, 6.4, 28.6], [3.53, 1.09, 28.41], [0.9, 0.77, 28.18], [2.15, 2.34, 27.85], [3.14, 4.0, 27.85], [0.36, 3.06, 27.12], [4.91, 4.79, 27.13], [3.7, 6.29, 26.84], [0.81, 5.9, 26.44], [4.8, 0.76, 26.42], [2.64, 1.84, 26.09]], "relaxed_positions_A": [[1.72, 3.71, 6.77], [1.72, 0.08, 6.77], [5.17, 5.67, 7.09], [2.77, 1.89, 7.54], [0.09, 7.49, 7.72], [0.09, 3.84, 7.72], [2.76, 5.67, 7.27], [5.14, 1.89, 7.69], [3.81, 4.05, 8.68], [3.81, 7.28, 8.68], [0.99, 4.09, 9.39], [0.99, 7.24, 9.39], [2.5, 1.89, 9.79], [5.12, 5.67, 10.31], [2.7, 0.0, 10.31], [2.7, 3.78, 10.31], [0.24, 1.89, 10.38], [2.88, 5.67, 10.8], [4.32, 3.4, 11.38], [4.32, 0.38, 11.39], [1.62, 3.4, 11.93], [1.62, 0.38, 11.93], [0.17, 5.66, 12.47], [3.02, 1.89, 12.9], [0.0, 0.0, 12.98], [0.0, 3.78, 12.98], [2.43, 5.66, 13.05], [5.27, 1.89, 13.49], [3.82, 4.16, 14.03], [3.82, 7.17, 14.03], [1.1, 4.16, 14.56], [1.1, 7.17, 14.56], [2.55, 1.89, 15.1], [5.15, 5.66, 15.54], [2.72, 0.0, 15.61], [2.72, 3.78, 15.61], [0.3, 1.89, 15.69], [2.89, 5.66, 16.12], [4.34, 3.4, 16.66], [4.34, 0.38, 16.66], [1.62, 3.4, 17.2], [1.62, 0.38, 17.2], [0.17, 5.66, 17.74], [3.02, 1.89, 18.17], [0.0, 0.0, 18.25], [0.0, 3.78, 18.25], [2.43, 5.66, 18.32], [5.27, 1.89, 18.76], [3.84, 4.15, 19.35], [3.78, 7.18, 19.23], [1.09, 4.13, 19.9], [1.11, 7.15, 19.83], [2.56, 1.93, 20.4], [5.14, 5.66, 20.79], [2.73, 0.01, 20.87], [2.73, 3.81, 20.99], [0.32, 2.03, 20.9], [2.94, 5.69, 21.39], [4.36, 3.44, 22.06], [4.47, 0.38, 21.67], [1.68, 3.39, 22.65], [1.66, 0.45, 22.47], [0.4, 5.67, 23.24], [2.78, 1.82, 23.84], [5.42, 7.54, 23.22], [0.02, 3.78, 23.59], [2.54, 5.71, 24.95], [0.01, 1.83, 24.09], [4.34, 4.22, 25.1], [3.87, 7.35, 24.28], [0.0, 0.66, 44.45], [2.07, 1.84, 44.16], [3.5, 4.13, 43.94], [0.99, 3.85, 43.75], [2.22, 5.28, 43.24], [3.04, 6.99, 43.58], [0.42, 6.07, 42.62], [4.89, 0.18, 42.74], [3.59, 1.7, 42.42], [0.83, 1.46, 42.18], [4.89, 3.63, 41.95], [2.78, 5.0, 41.48], [4.54, 7.42, 40.64], [2.36, 0.98, 40.35], [0.89, 3.46, 40.03], [3.5, 3.03, 39.82], [2.32, 4.59, 39.55], [1.36, 6.26, 39.45], [4.04, 5.35, 38.85], [5.06, 6.99, 38.65], [0.81, 1.03, 38.49], [3.63, 0.65, 38.3], [5.04, 2.99, 37.98], [1.78, 4.22, 37.64], [5.4, 6.64, 36.8], [2.15, 0.32, 36.45], [3.56, 2.66, 36.13], [0.94, 2.28, 35.93], [2.13, 3.87, 35.77], [3.15, 5.51, 35.59], [0.43, 4.58, 34.95], [4.85, 6.22, 34.75], [3.66, 0.26, 34.6], [0.83, 7.44, 34.4], [4.87, 2.23, 34.08], [2.68, 3.46, 33.74], [4.5, 5.87, 32.9], [2.31, 7.11, 32.55], [0.91, 1.89, 32.23], [3.53, 1.52, 32.03], [2.34, 3.11, 31.87], [1.31, 4.75, 31.69], [4.08, 3.83, 31.07], [5.04, 5.49, 30.95], [0.78, 7.06, 30.72], [3.6, 6.64, 30.51], [5.07, 1.54, 30.19], [1.79, 2.72, 29.88], [5.43, 5.15, 28.98], [2.15, 6.42, 28.63], [3.52, 1.12, 28.42], [0.88, 0.78, 28.18], [2.14, 2.36, 27.87], [3.13, 4.02, 27.84], [0.34, 3.08, 27.12], [4.9, 4.81, 27.16], [3.69, 6.31, 26.86], [0.8, 5.91, 26.44], [4.78, 0.78, 26.43], [2.63, 1.86, 26.09]], "largest_force_eV_per_A": 0.034}, "notes_on_the_results": {"warnings": ["In the slab of LaTaO₄, the elements' potentials have shifted from the bulk's by amounts that differ by 0.26 eV, and their mean places its edges.", "The interface has rearranged, moving an atom of Na in NaMgF₃ by 1.4 Å. The work includes that, and another search could end elsewhere."]}, "run_times": ["structure search with the learned potential PET-MAD and D3 (130 atoms): 364 s on 16 vCPUs (AMD EPYC).", "r²SCAN+rVV10 potentials and edges of a bulk crystal in our DFT code, 2 runs (20 to 24 atoms): 5 to 8 s each on 16 vCPUs (AMD EPYC).", "HSE06 band edges of a bulk crystal in our DFT code (20 atoms): 13 s on 16 vCPUs (AMD EPYC).", "HSE06 band edges of a bulk crystal in our DFT code (24 atoms): 14 s on 60 vCPUs (AMD EPYC).", "r²SCAN+rVV10 relaxation of a slab in our DFT code, 3 runs (60 to 130 atoms): 34 to 228 s each on 16 vCPUs (AMD EPYC).", "r²SCAN+rVV10 single point of a slab in our DFT code, 3 runs (60 to 130 atoms): 29 to 119 s each on 16 vCPUs (AMD EPYC)."]}